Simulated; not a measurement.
{"series": "Crystals of Co and Zn", "what_changes": "the composition, and with it the structure", "about": "These values are gathered from the members' own records, and the series may have further members that aren't given here. A pair of members is compared in the methods that have both. The methods disagree on it if two put it in opposite orders, each by more than any stated margin, and it's otherwise too close to tell if one is within that margin. Signs are counted likewise. A percentage is null where the mean size is within the margin. Agreement between methods doesn't show that they're right.", "quantities": [{"quantity": "the static energy of formation from the elements, in eV an atom", "methods_and_checks": ["Plane-wave PAW DFT, with no Hubbard U or spin–orbit coupling. rev-vdW-DF2 made the structures, and the other functionals are single points on those. Each energy had a search for lower electronic states, and is extrapolated to no smearing. optB88-vdW is close kin to rev-vdW-DF2, so their agreement shows little, and RPBE has no dispersion, which leaves layered and molecular crystals strained or unbound. This sort of solid hasn't been checked against measurements here."], "members": [{"member": "Co2Zn11 in I-43m (217)", "rev-vdW-DF2": -0.085, "r²SCAN+rVV10": -0.075, "optB88-vdW": -0.079, "RPBE": -0.069}, {"member": "CoZn13 in C2/m (12)", "rev-vdW-DF2": -0.053, "r²SCAN+rVV10": -0.05, "optB88-vdW": -0.048, "RPBE": -0.046}], "agreement": {"margin": 0.01, "all methods": {"on_each_member's_sign": {"agree": 2, "disagree": 0}, "on_each_pair's_order": {"agree": 1, "disagree": 0}}, "r²SCAN+rVV10 against rev-vdW-DF2": {"on_each_member's_sign": {"agree": 2, "disagree": 0}, "on_each_pair's_order": {"agree": 1, "disagree": 0}, "mean_difference": 0.0065, "mean_absolute_difference_as_percent_of_the_mean_size": 9.4, "mean_absolute_difference_in_changes_between_members_as_percent_of_their_mean_size": 21.9}, "optB88-vdW against rev-vdW-DF2": {"on_each_member's_sign": {"agree": 2, "disagree": 0}, "on_each_pair's_order": {"agree": 1, "disagree": 0}, "mean_difference": 0.0055, "mean_absolute_difference_as_percent_of_the_mean_size": 8.0, "mean_absolute_difference_in_changes_between_members_as_percent_of_their_mean_size": 3.1}, "RPBE against rev-vdW-DF2": {"on_each_member's_sign": {"agree": 2, "disagree": 0}, "on_each_pair's_order": {"agree": 1, "disagree": 0}, "mean_difference": 0.0115, "mean_absolute_difference_as_percent_of_the_mean_size": 16.7, "mean_absolute_difference_in_changes_between_members_as_percent_of_their_mean_size": 28.1}}}]}